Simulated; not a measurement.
{"property": "segregation of a dopant, solute or vacancy to a planar fault", "host": "W", "host_structure": "bcc", "fault": "top of the slip by 1/2[1 1 -1] on (1 1 2)", "guest": "Zr on a site of W", "series": ["Guests on sites of W at the top of the slip by 1/2[1 1 -1] on (1 1 2) in bcc W"], "definition": "A segregation energy is that of the cell with the guest at a site, less that with it at the reference, 11.1 Å from the fault's middle. A negative one means that the fault binds the guest. The crystal has slipped by 0.43 of the vector, where its energy is highest, so a negative one lowers the barrier to slip.", "method": "r²SCAN, with plane waves and PAW, in a fixed periodic cell of 102 sites, in which the faults lie 22 Å apart and the guest 9.0 Å from its images. The learned potential PET-MAD, which knows no charge, relaxed 15 starts, with the guest or its neighbours pushed off each site. r²SCAN relaxed every atom, from each ideal site, keeping each start's symmetry, with each atomic plane's centre held sideways. The plane waves faded out smoothly about a cutoff of 330 eV, with Gaussian smearing of 0.2 eV, and energies are taken to zero width. It was relaxed on 4×4×1 k-points, and its energy is on 7×7×2. The DFT code's search for lower electronic states ran on each final structure, on the coarser mesh, and included magnetic ones. PBEsol and RPBE repeated the main sites as single points on r²SCAN's structures, at 330 and 330 eV. The structures were scaled by 0.995 for PBEsol and 1.009 for RPBE, which brings the pure host to that functional's own volume. There is no spin–orbit coupling, and no vibration or temperature. Neighbours are listed out to 3.35 Å, or to 1.22 times the nearest one's distance if that is more.", "known_errors": "These segregation energies haven't been checked against measurements. Wider or longer cells, or denser k-meshes, moved the energies of ten substitutional solutes in nonmagnetic elemental metals by 0.005 eV (5%) on average, and at most by 0.02. Larger cells weren't tried in compounds. A search with three times the starts and no symmetry changed one of 13 cases drawn at random, none of them an interstitial, by over 0.01 eV. That was Ni in TiN, by 0.06, which can leave its site in several directions. A metal's expansion is an estimate, corrected by the finer mesh's stress and a guessed stiffness, and can differ by 0.05 Å from its relaxed structure's.", "segregation_energy_on_the_site_nearest_the_fault's_middle_eV": {"r2SCAN": -0.393, "PBEsol": -0.272, "RPBE": -0.287}, "agreement": "The methods agree on the sign. They span 0.121, or 38% of their mean size.", "sites": [{"height_ang": -0.75, "segregation_energy_eV": {"r2SCAN": -0.393, "PBEsol": -0.272, "RPBE": -0.287}, "r2SCAN": {"without_the_guest": {"neighbours_ang": "2 W at 2.713, 5 W at 2.743, 1 W at 2.869, 3 W at 3.168", "bader_charge_e": -0.03}, "neighbours_ang": "2 W at 2.782, 2 W at 2.830, 1 W at 2.847, 1 W at 2.860, 1 W at 2.906, 1 W at 2.916, 2 W at 3.209, 1 W at 3.241", "move_off_the_site_ang": 0.09, "bader_charge_e": 1.28, "segregation_on_the_coarser_mesh_eV": -0.426}}, {"height_ang": -2.04, "segregation_energy_eV": {"r2SCAN": -0.069, "PBEsol": -0.007, "RPBE": -0.022}, "r2SCAN": {"without_the_guest": {"neighbours_ang": "1 W at 2.736, 4 W at 2.743, 2 W at 2.747, 1 W at 2.869, 1 W at 3.162, 4 W at 3.169", "bader_charge_e": 0.03}, "neighbours_ang": "1 W at 2.783, 3 W at 2.807, 1 W at 2.813, 1 W at 2.823, 1 W at 2.837, 1 W at 2.877, 2 W at 3.159, 1 W at 3.205, 2 W at 3.213", "move_off_the_site_ang": 0.06, "bader_charge_e": 1.3, "segregation_on_the_coarser_mesh_eV": -0.103}}, {"height_ang": -3.34, "segregation_energy_eV": {"r2SCAN": 0.08}, "r2SCAN": {"without_the_guest": {"neighbours_ang": "1 W at 2.732, 2 W at 2.738, 5 W at 2.745, 1 W at 3.158, 2 W at 3.163, 3 W at 3.170", "bader_charge_e": 0.01}, "neighbours_ang": "4 W at 2.786, 3 W at 2.788, 1 W at 2.793, 2 W at 3.181, 4 W at 3.187", "move_off_the_site_ang": 0.01, "bader_charge_e": 1.27, "segregation_on_the_coarser_mesh_eV": 0.047}}, {"height_ang": -9.8, "segregation_energy_eV": {"r2SCAN": -0.014}, "r2SCAN": {"without_the_guest": {"neighbours_ang": "8 W at 2.744, 6 W at 3.169", "bader_charge_e": 0.0}, "neighbours_ang": "7 W at 2.788, 1 W at 2.790, 5 W at 3.184, 1 W at 3.188", "move_off_the_site_ang": 0.0, "bader_charge_e": 1.29, "segregation_on_the_coarser_mesh_eV": -0.019}}, {"height_ang": -11.09, "role": "the reference", "stands_at_eV": 0.0, "r2SCAN": {"without_the_guest": {"neighbours_ang": "8 W at 2.744, 6 W at 3.169", "bader_charge_e": 0.0}, "neighbours_ang": "8 W at 2.788, 6 W at 3.185", "move_off_the_site_ang": 0.0, "bader_charge_e": 1.29}}], "relaxation_volume_at_the_reference_from_the_cell's_pressure_r2SCAN_ang3": 4.2, "clean_fault_r2SCAN": {"energy_mJ_per_m2": 2019, "expansion_along_the_normal_ang": 0.19, "volume_for_each_site_ang3": 16.05}, "perfect_crystal_r2SCAN": {"space_group": "Im-3m (229)", "unstrained_cell_to_which_the_indices_refer": {"a_ang": 3.169, "b_ang": 3.169, "c_ang": 3.169, "alpha": 90.0, "beta": 90.0, "gamma": 90.0}, "bulk_modulus_at_fixed_shape_and_sites_GPa": 319}, "structures_r2SCAN": {"about": "The atoms are those nearest the guest, in Å from it, with z along the fault's normal.", "cell_ang": [[0.0, -8.963, 0.0], [8.233, 4.482, 0.0], [0.65, -2.241, 22.181]], "at_a_height_of_-0.75_ang": ["Zr 0.000 0.000 0.000", "W -0.271 2.348 1.466", "W -0.267 -2.348 1.466", "W -0.927 -2.275 -1.402", "W -0.927 2.276 -1.402", "W 0.924 0.001 -2.693", "W 0.646 0.001 2.786", "W 2.905 0.001 -0.099", "W -2.914 0.001 -0.104", "W 1.842 -2.227 -1.390", "W 1.844 2.229 -1.393", "W -1.835 0.001 -2.672", "W -2.075 0.000 2.703", "W 2.463 -2.239 1.418", "W 2.466 2.243 1.415", "W -2.980 -2.241 1.415", "W -2.986 2.244 1.415", "W 3.389 0.002 2.703", "W 0.013 4.482 -0.128", "W -3.654 -2.234 -1.396", "W -3.653 2.237 -1.395", "W 0.002 -2.238 -3.972", "W 0.002 2.240 -3.972", "W 3.679 0.000 -2.696", "W -1.182 2.251 4.029", "W -1.183 -2.248 4.030", "W 1.574 2.245 4.026", "W 1.574 -2.243 4.026"], "at_the_reference": ["Zr 0.000 0.000 0.000", "W 2.785 0.000 0.002", "W -2.785 0.000 -0.002", "W 0.927 -2.277 1.316", "W 0.923 0.000 -2.632", "W -0.923 0.000 2.632", "W -0.927 2.277 -1.316", "W 0.927 2.277 1.316", "W -0.927 -2.277 -1.316", "W 1.840 -2.248 -1.303", "W -1.840 2.248 1.303", "W 1.841 2.248 -1.302", "W -1.841 -2.248 1.302", "W 1.839 0.000 2.604", "W -1.839 0.000 -2.604", "W 0.000 4.482 0.000", "W 3.658 -2.241 1.303", "W -3.658 2.241 -1.303", "W 3.658 2.241 1.303", "W -3.658 -2.241 -1.303", "W -3.662 0.000 2.596", "W 3.662 0.000 -2.596", "W -0.001 -2.247 -3.893", "W 0.001 2.247 3.893", "W -0.001 2.247 -3.894", "W 0.001 -2.247 3.894"]}, "run_times": ["r²SCAN relaxation of the perfect crystal, in the DFT code (1 atoms): 11 s on 8 vCPUs (AMD EPYC).", "r²SCAN single points of the perfect crystal, in the DFT code (17 atoms): 306 s on 8 vCPUs (AMD EPYC).", "r²SCAN relaxations and single points along a slip, in the DFT code, 2 runs (17 atoms): 165 to 1,400 s each on 16 vCPUs (AMD EPYC).", "a search of a guest's sites and forms on the learned potential PET-MAD (102 atoms): 47 s on 16 vCPUs (AMD EPYC).", "r²SCAN runs of the wide cell without a guest, in the DFT code, 2 runs (102 atoms): 234 to 457 s each on 16 vCPUs (AMD EPYC, AMD EPYC 9755).", "r²SCAN relaxation and single point of a guest at one site, in the DFT code, 5 runs (102 atoms): 1,244 to 4,455 s each on 16 vCPUs (Intel Xeon 6975P-C).", "PBEsol search for the perfect crystal's volume, in the DFT code (1 atoms): 5 s on 8 vCPUs (AMD EPYC).", "PBEsol single points on r²SCAN's structures, in the DFT code, 3 runs (102 atoms): 477 to 795 s each on 16 vCPUs (AMD EPYC, Intel Xeon).", "RPBE search for the perfect crystal's volume, in the DFT code (1 atoms): 5 s on 8 vCPUs (AMD EPYC).", "RPBE single points on r²SCAN's structures, in the DFT code, 3 runs (102 atoms): 561 to 823 s each on 16 vCPUs (AMD EPYC, AMD EPYC 9755)."]}